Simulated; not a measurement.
{"material": "P6₃/mmc Tc(0001) on Pnma NdBO₃(011)", "family": "metals on semiconductors and insulators", "design": {"substrate": "NdBO3", "film": "Tc", "fit": 1}, "method": "One abrupt interface between two stoichiometric slabs in vacuum, at 0 K, with the film strained to the substrate. Indices are on the axes of each space group's standard setting. Each crystal was relaxed beforehand in r²SCAN+rVV10 in VASP. The learned potential PET-MAD ranked its faces and endings, and with D3 chose the arrangement, and but for magnetic metals and some other magnets set the film's thinning and inner displacements and each slab's far face, which DFT holds as they are. r²SCAN+rVV10 in our DFT code (PAW, 480 eV, dipole correction) relaxed up to 6 Å on each side of the interface, and the same atoms of each slab alone, for up to three pairs of endings. The values are those of the pair with the highest work of separation less the cost of its two cuts, which is the potential's less what the bare slabs gain in DFT. Band edges are those of the unstrained bulk crystals in HSE06, plus any spin–orbit shift from r²SCAN in VASP, lined up by the atoms' potentials in each slab's middle, and followed to the interface along any field there.", "check_against_measurements": {"summary": "The barriers were compared with published measurements on 249 pairs, whatever face was measured and with a pair's two barriers related by its measured gap, and were 0.45 eV off for electrons and 0.53 for holes (root mean square), with the largest misses on wide gaps. Their differences between two substrates under one metal beat predicting none, though for electrons only narrowly without the gaps of over 5 eV, but those between two metals on one substrate didn't: they were 0.44 eV off against 0.38, though 70% of those measured at 0.2 eV or more had the right sign. The works were compared with those of 62 pairs, mostly from liquid drops on ceramics or glass and then raised by 28% (the median by which the solid metals' calculated surface energies exceed their liquids' measured surface tensions), and were 0.76 J/m² too high on average, most of all on nitrides, SiC and diamond, and their differences were worse than predicting none (1.04 against 0.54 J/m²). The dipole is unchecked. Where two metals' barriers were calculated to differ by 0.65 eV or more, the measured difference was typically a third of that, so a ranking of metals is the calculation's, and may not hold in real contacts. The 25 electron barriers that were calculated at 0.6 eV or less, with 1.5 eV or more for holes, were 0.5 eV too low on average. About a fifth of the library was added after this comparison: most of its magnets, ordered alloys and semimetals, every crystal of over 24 atoms, and those with Pr, Nd or a noble gas. Eleven electron barriers with those metals, seven of them Cr's, were then 0.77 eV off, or 0.43 without Cr on BN, which was 2.2 eV too low. Three more were stopped unfinished.", "properties": {"electron barrier": {"bar": "missed, with an error in a change of substrate of 0.63 eV, against a bar of 0.40 and 1.31 for predicting no change", "least_change_taken_as_resolved": "0.65 eV"}, "hole barrier": {"bar": "missed, with an error in a change of substrate of 0.80 eV, against a bar of 0.40 and 1.71 for predicting no change", "least_change_taken_as_resolved": "0.8 eV"}}, "failed": {"a barrier's change between two metals on one substrate": "an error of 0.44 eV, against a bar of 0.40 and 0.38 for predicting no change", "work of separation": "an error in a change of 1.04 J/m², against a bar of 0.45 and 0.54 for predicting no change"}}, "known_limit": "Against measurements of liquid metals on crystals with a gap, this method's works of separation did worse than predicting no change. They are those of ideal, clean faces, and can be many times the measured ones, above all on diamond, SiC and nitrides.", "warnings": ["The 4f electrons of Nd are held in the core, as for a trivalent atom, by pslibrary's PAW files with an added f projector that was set by agreement with VASP.", "In real NdBO₃, 4f levels can lie inside this gap, which may then be narrower by half an eV or more, and neither code has them.", "Nothing tests how far the two crystals would react in time, or whether this interface could be grown. Other faces, endings or oxygen contents can give very different values."], "substrate": {"formula": "NdBO3", "space_group": "Pnma", "lattice_lengths_A": [5.695, 5.04, 8.076], "face": "(011)", "cells_in_the_ending": 1, "outer_planes_before_relaxing": "Nd₂O₂, O₄ at 0.7 Å, B₄ at 1.4 Å, O₄ at 2.2 Å", "on_the_relaxed_bare_face": "each element's outermost atom lies at a depth of 0.0 Å for O, 0.2 Å for Nd and 1.3 Å for B", "hse06_gap_eV": 6.42, "r2scan_rvv10_gap_without_spin_orbit_coupling_eV": 5.26, "spin_orbit_coupling_included": true, "bare_ionisation_energy_eV": 5.77, "bare_electron_affinity_eV": -0.65}, "film": {"formula": "Tc", "space_group": "P6_3/mmc", "lattice_lengths_A": [2.733, 2.733, 4.377], "face": "(0001)", "cells_in_the_ending": 1, "outer_planes_before_relaxing": "Tc, Tc at 2.2 Å", "note": "The lattice lengths are the unstrained crystal's, and the bare levels the strained film's.", "bare_work_function_eV": 4.67}, "fit": "8 cells of Tc(0001) on 1 of NdBO₃(011), with [11-20] along [100], in 54.2 Å² and 148 atoms; the film is strained by +4.2% and +0.5% in the plane and −1.4% along its normal", "values": {"electron_barrier_eV": 3.35, "hole_barrier_eV": 3.07, "work_of_separation_J_per_m2": 0.93, "shortest_distance_across_A": 2.37, "interface_dipole_eV": 1.97}, "standard_errors": {}, "definitions": {"electron_barrier_eV": "The substrate's conduction edge less the Fermi level.", "hole_barrier_eV": "The Fermi level less the substrate's valence edge.", "work_of_separation_J_per_m2": "The energy to part the interface into two relaxed slabs, with the film still strained.", "shortest_distance_across_A": "The shortest distance between an atom of the substrate and one of the film.", "interface_dipole_eV": "How far joining raises the film's levels against the substrate's, from where a common vacuum level puts them."}, "search": ["the learned potential PET-MAD, with D3's dispersion, relaxed 32 placings, and has a work of separation of 1.09 J/m² for this one", "NdBO₃ ends, before relaxing and in one cell of its face, in Nd₂O₂, O₄ at 0.7 Å, B₄ at 1.4 Å, O₄ at 2.2 Å", "Tc ends, before relaxing and in one cell of its face, in Tc, Tc at 2.2 Å", "the potential has no spin, and was given La in place of Nd"], "other_endings": [], "bonding": "shortest distance across 2.37 Å (Tc–O, the film's atom first); contacts within 1.17 times their covalent radii and 0.7 Å of both atoms' shortest: Tc–O 3.7 per nm² at 2.37 Å, Tc–Nd 3.7 per nm² at 2.80 Å", "structure": {"cell_A": [[5.695, 0.0, 0.0], [0.0, 9.519, 0.0], [0.0, 0.0, 48.0]], "symbols": "Nd Nd O O O O O O B B B B O O O O O O Nd Nd Nd Nd O O O O O O B B B B O O O O O O Nd Nd Nd Nd O O O O O O B B B B O O O O O O Nd Nd Nd Nd O O O O O O B B B B O O O O O O Nd Nd Nd Nd O O O O O O B B B B O O O O O O Nd Nd Tc Tc Tc Tc Tc Tc Tc Tc Tc Tc Tc Tc Tc Tc Tc Tc Tc Tc Tc Tc Tc Tc Tc Tc Tc Tc Tc Tc Tc Tc Tc Tc Tc Tc Tc Tc Tc Tc Tc Tc Tc Tc Tc Tc Tc Tc Tc Tc", "substrate_atoms": 100, "positions_from_the_learned_potential_A": [[1.45, 2.32, 7.59], [1.4, 7.08, 7.59], [0.69, 4.68, 7.45], [2.15, 9.43, 7.45], [3.36, 5.96, 8.16], [5.19, 1.2, 8.16], [3.36, 3.52, 8.2], [5.18, 8.28, 8.19], [3.35, 4.75, 8.78], [5.19, 9.51, 8.78], [2.3, 9.44, 8.81], [0.54, 4.68, 8.81], [2.3, 1.11, 9.5], [0.54, 5.87, 9.5], [2.25, 8.27, 9.54], [0.59, 3.51, 9.54], [5.14, 0.01, 10.19], [3.4, 4.77, 10.19], [4.26, 2.39, 10.31], [4.29, 7.15, 10.31], [1.49, 4.86, 11.75], [1.36, 0.1, 11.75], [0.52, 7.2, 11.92], [2.33, 2.44, 11.92], [3.42, 8.56, 12.47], [5.12, 3.8, 12.47], [3.35, 6.19, 12.55], [5.19, 1.43, 12.55], [3.33, 7.41, 13.19], [5.22, 2.65, 13.19], [2.37, 2.47, 13.3], [0.48, 7.23, 13.3], [2.34, 3.69, 13.93], [0.5, 8.45, 13.93], [2.27, 1.32, 14.02], [0.58, 6.08, 14.02], [5.19, 2.68, 14.56], [3.35, 7.44, 14.56], [4.23, 5.03, 14.67], [4.32, 0.27, 14.67], [1.47, 7.52, 16.09], [1.38, 2.76, 16.09], [0.5, 0.35, 16.2], [2.34, 5.11, 16.2], [3.42, 1.71, 16.74], [5.12, 6.47, 16.74], [3.35, 8.86, 16.83], [5.19, 4.1, 16.83], [3.33, 0.55, 17.46], [5.22, 5.31, 17.46], [2.37, 5.14, 17.57], [0.48, 0.38, 17.57], [2.34, 6.36, 18.21], [0.5, 1.6, 18.21], [2.27, 3.99, 18.29], [0.58, 8.75, 18.29], [5.19, 5.35, 18.84], [3.35, 0.59, 18.84], [4.23, 7.69, 18.95], [4.32, 2.93, 18.95], [1.47, 0.67, 20.36], [1.38, 5.43, 20.36], [0.5, 3.02, 20.47], [2.34, 7.78, 20.47], [3.42, 4.38, 21.02], [5.12, 9.14, 21.02], [3.35, 2.01, 21.1], [5.19, 6.76, 21.1], [3.33, 3.22, 21.74], [5.22, 7.98, 21.74], [2.37, 7.81, 21.85], [0.48, 3.05, 21.85], [2.34, 9.03, 22.48], [0.5, 4.27, 22.48], [2.29, 6.67, 22.58], [0.56, 1.91, 22.58], [5.18, 8.01, 23.12], [3.37, 3.25, 23.12], [4.21, 0.84, 23.29], [4.34, 5.6, 23.29], [1.45, 3.31, 24.73], [1.4, 8.07, 24.72], [0.55, 5.68, 24.86], [2.29, 0.93, 24.86], [3.43, 6.95, 25.45], [5.11, 2.19, 25.45], [3.36, 4.62, 25.5], [5.18, 9.38, 25.5], [3.3, 5.81, 26.2], [5.24, 1.05, 26.19], [2.32, 0.93, 26.26], [0.53, 5.69, 26.27], [2.32, 2.15, 26.87], [0.53, 6.91, 26.87], [2.29, 9.24, 26.88], [0.56, 4.49, 26.89], [5.22, 1.06, 27.57], [3.32, 5.82, 27.57], [4.24, 3.4, 27.42], [4.31, 8.17, 27.42], [1.42, 5.1, 40.55], [2.84, 5.83, 38.5], [1.41, 5.08, 36.33], [2.83, 5.83, 34.22], [1.46, 5.09, 31.93], [2.91, 5.85, 29.81], [5.69, 2.72, 40.55], [1.42, 3.45, 38.5], [5.68, 2.7, 36.33], [1.41, 3.47, 34.23], [0.05, 2.68, 32.02], [1.41, 3.46, 29.93], [4.26, 5.1, 40.55], [5.69, 5.83, 38.5], [4.26, 5.08, 36.33], [0.01, 5.83, 34.2], [4.24, 5.15, 32.01], [0.04, 5.84, 29.97], [2.84, 2.72, 40.55], [4.26, 3.45, 38.5], [2.83, 2.7, 36.33], [4.26, 3.45, 34.18], [2.78, 2.69, 32.05], [4.26, 3.47, 30.12], [1.42, 0.34, 40.55], [2.84, 1.07, 38.5], [1.41, 0.32, 36.33], [2.82, 1.07, 34.21], [1.37, 0.32, 31.94], [2.78, 1.08, 29.97], [5.69, 7.48, 40.55], [1.42, 8.21, 38.5], [5.68, 7.46, 36.33], [1.41, 8.23, 34.22], [0.04, 7.45, 32.05], [1.43, 8.22, 29.93], [4.26, 0.34, 40.55], [5.69, 1.07, 38.5], [4.26, 0.32, 36.33], [5.69, 1.07, 34.22], [4.28, 0.39, 32.01], [5.62, 1.09, 29.81], [2.84, 7.48, 40.55], [4.26, 8.21, 38.5], [2.83, 7.46, 36.33], [4.26, 8.22, 34.18], [2.78, 7.44, 32.02], [4.27, 8.23, 30.12]], "relaxed_positions_A": [[1.45, 2.32, 7.59], [1.4, 7.08, 7.59], [0.69, 4.68, 7.45], [2.15, 9.43, 7.45], [3.36, 5.96, 8.16], [5.19, 1.2, 8.16], [3.36, 3.52, 8.2], [5.18, 8.28, 8.19], [3.35, 4.75, 8.78], [5.19, 9.51, 8.78], [2.3, 9.44, 8.81], [0.54, 4.68, 8.81], [2.3, 1.11, 9.5], [0.54, 5.87, 9.5], [2.25, 8.27, 9.54], [0.59, 3.51, 9.54], [5.14, 0.01, 10.19], [3.4, 4.77, 10.19], [4.26, 2.39, 10.31], [4.29, 7.15, 10.31], [1.49, 4.86, 11.75], [1.36, 0.1, 11.75], [0.52, 7.2, 11.92], [2.33, 2.44, 11.92], [3.42, 8.56, 12.47], [5.12, 3.8, 12.47], [3.35, 6.19, 12.55], [5.19, 1.43, 12.55], [3.33, 7.41, 13.19], [5.22, 2.65, 13.19], [2.37, 2.47, 13.3], [0.48, 7.23, 13.3], [2.34, 3.69, 13.93], [0.5, 8.45, 13.93], [2.27, 1.32, 14.02], [0.58, 6.08, 14.02], [5.19, 2.68, 14.56], [3.35, 7.44, 14.56], [4.23, 5.03, 14.67], [4.32, 0.27, 14.67], [1.47, 7.52, 16.09], [1.38, 2.76, 16.09], [0.5, 0.35, 16.2], [2.34, 5.11, 16.2], [3.42, 1.71, 16.74], [5.12, 6.47, 16.74], [3.35, 8.86, 16.83], [5.19, 4.1, 16.83], [3.33, 0.55, 17.46], [5.22, 5.31, 17.46], [2.37, 5.14, 17.57], [0.48, 0.38, 17.57], [2.34, 6.36, 18.21], [0.5, 1.6, 18.21], [2.27, 3.99, 18.29], [0.58, 8.75, 18.29], [5.19, 5.35, 18.84], [3.35, 0.59, 18.84], [4.23, 7.69, 18.95], [4.32, 2.93, 18.95], [1.47, 0.67, 20.36], [1.38, 5.43, 20.36], [0.5, 3.02, 20.47], [2.34, 7.78, 20.47], [3.42, 4.38, 21.02], [5.12, 9.14, 21.02], [3.35, 2.01, 21.1], [5.19, 6.76, 21.1], [3.33, 3.22, 21.74], [5.22, 7.98, 21.74], [2.37, 7.81, 21.85], [0.48, 3.05, 21.85], [2.34, 9.03, 22.48], [0.5, 4.27, 22.48], [2.28, 6.66, 22.57], [0.57, 1.9, 22.57], [5.18, 8.02, 23.11], [3.37, 3.26, 23.11], [4.21, 0.84, 23.22], [4.33, 5.6, 23.22], [1.45, 3.31, 24.64], [1.4, 8.07, 24.64], [0.52, 5.67, 24.75], [2.33, 0.91, 24.75], [3.42, 6.98, 25.33], [5.13, 2.22, 25.33], [3.32, 4.65, 25.38], [5.22, 9.41, 25.38], [3.31, 5.83, 26.08], [5.24, 1.07, 26.08], [2.33, 0.94, 26.15], [0.51, 5.7, 26.15], [2.32, 2.18, 26.73], [0.53, 6.94, 26.73], [2.29, 9.26, 26.79], [0.55, 4.5, 26.79], [5.14, 1.09, 27.45], [3.41, 5.85, 27.45], [4.22, 3.42, 27.23], [4.32, 8.18, 27.23], [1.42, 5.13, 40.45], [2.85, 5.86, 38.4], [1.41, 5.11, 36.23], [2.84, 5.85, 34.16], [1.44, 5.13, 31.86], [2.92, 5.89, 29.77], [5.69, 2.75, 40.45], [1.42, 3.48, 38.4], [5.69, 2.73, 36.23], [1.42, 3.48, 34.17], [0.03, 2.71, 31.9], [1.41, 3.53, 29.87], [4.27, 5.13, 40.45], [5.69, 5.86, 38.4], [4.26, 5.11, 36.23], [-0.0, 5.84, 34.15], [4.25, 5.17, 31.91], [0.05, 5.89, 29.87], [2.85, 2.75, 40.45], [4.27, 3.48, 38.4], [2.84, 2.73, 36.23], [4.26, 3.48, 34.16], [2.8, 2.73, 31.91], [4.27, 3.53, 30.03], [1.42, 0.37, 40.45], [2.85, 1.1, 38.4], [1.41, 0.35, 36.23], [2.83, 1.08, 34.15], [1.39, 0.37, 31.85], [2.79, 1.13, 29.86], [5.69, 7.51, 40.45], [1.42, 8.24, 38.4], [5.69, 7.49, 36.23], [1.42, 8.24, 34.17], [0.03, 7.49, 31.91], [1.42, 8.28, 29.87], [4.27, 0.37, 40.45], [5.69, 1.1, 38.4], [4.26, 0.35, 36.23], [5.68, 1.09, 34.16], [4.28, 0.41, 31.91], [5.61, 1.13, 29.77], [2.85, 7.51, 40.45], [4.27, 8.24, 38.4], [2.84, 7.49, 36.23], [4.27, 8.24, 34.16], [2.81, 7.47, 31.9], [4.26, 8.29, 30.03]], "largest_force_eV_per_A": 0.043}, "run_times": ["structure search with the learned potential PET-MAD and D3 (148 atoms): 309 s on 16 vCPUs (AMD EPYC).", "r²SCAN+rVV10 potentials and edges of a bulk crystal in our DFT code (20 atoms): 11 s on 16 vCPUs (Intel Xeon).", "HSE06 band edges of a bulk crystal in our DFT code (20 atoms): 146 s on 16 vCPUs (AMD EPYC).", "r²SCAN+rVV10 relaxation of a slab in our DFT code, 3 runs (48 to 148 atoms): 36 to 674 s each on 16 vCPUs (AMD EPYC, Intel Xeon).", "r²SCAN+rVV10 single point of a slab in our DFT code, 3 runs (48 to 148 atoms): 39 to 436 s each on 16 vCPUs (Intel Xeon)."]}